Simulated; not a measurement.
{"formula": "Ba2PdCmO6", "space_group": "Fm-3m", "property": "orbital make-up of the electronic states", "method": {"name": "r²SCAN, with Löwdin's projections of the states", "program": "our DFT code", "known_error": "In our tests on 61 crystals, our DFT code and VASP agreed within 0.05 eV on a centre and 1 point on a share nine times in ten, but another choice of orbitals often changes a share by 10 to 60% of itself, and typically moves a centre by 0.1 eV, or by 0.3 for an early metal's d and 0.7 for a metal's p."}, "notes": ["Our DFT code projects the states on free atoms' orbitals, made orthogonal by Löwdin's method, and our own script averages over energy, so counts and shares are approximate.", "A shell's centre is the mean energy of the middle 80% of its filled states, over all its element's atoms, and its marks are the means around their 10% and 90% points. Its count includes its share of the bonds, so a formally empty shell has one too.", "What a shell has below the lowest energy that is counted, as in the 2s bands of N, O and F, is left out, so its count can be short.", "Energies are from the Fermi level, and states are counted down to −12 eV, or −17 for Ba 5p. A shell may have gaps between its marks, so its centre is a mean and needn't be a level. Weight in a distant band can pull a mark far out, and the centre too.", "In reality the 5f states of Cm are much changed by spin–orbit coupling and by correlation, which are left out, so their figures are only a rough guide.", "Densities of states are of both spins, and are converged to about 5%, except beside narrow peaks and in dips. Those at the Fermi level are averaged over about 0.1 eV, so beside a steep edge they take in its tail.", "The rest of the states lies in shells that aren't named, such as most elements' outer s, or in no orbital, as between the atoms. Most metals' empty p shells aren't projected on, so their neighbours' counts and shares take in part of that weight.", "The empty d shell of Ba is projected on for the shares, and not for the counts.", "The d shells of Ba and Cm are wide enough to take in part of the neighbours' states, so their weight in the filled states and at the Fermi level can be too high.", "These states are calculated without spin–orbit coupling, which would split Ba 5p.", "The remaining notes are on the crystal's structure and ground state.", "Nearly all the compounds of Cm from which the hull is built are copies of like elements' compounds, so a missing competing phase is likelier than usual.", "Without a U, r²SCAN can turn an insulating oxide or halide with moments into a metal.", "r²SCAN can choose the wrong magnetic order in a metal."], "structure": {"cell": {"a": 8.382}, "sites": [["Ba", "8c", 0.25, 0.25, 0.25], ["Pd", "4a", 0, 0, 0], ["Cm", "4b", 0.5, 0.5, 0.5], ["O", "24e", 0.2403, 0, 0]], "relaxed_in": "r²SCAN", "starting_structure": "a guess, made by putting other elements into another crystal's structure, with its cell estimated from like compounds, by learned potentials and a fit to DFT's volumes"}, "values": {"filled_shells": {"Ba 5p": {"electrons_per_atom": 5.9, "centre_eV": -11.25, "lower_mark_eV": -11.5, "upper_mark_eV": -10.4}, "Pd 4d": {"electrons_per_atom": 7.9, "centre_eV": -3.75, "lower_mark_eV": -5.6, "upper_mark_eV": -0.6}, "Cm 6d": {"electrons_per_atom": 1.6, "centre_eV": -3.34, "lower_mark_eV": -8.0, "upper_mark_eV": -1.6}, "Cm 5f": {"electrons_per_atom": 6.9, "centre_eV": -1.84, "lower_mark_eV": -3.3, "upper_mark_eV": -0.5}, "O 2p": {"electrons_per_atom": 4.9, "centre_eV": -2.5, "lower_mark_eV": -5.0, "upper_mark_eV": -0.8}}, "states_at_the_fermi_level_per_eV_per_atom": 0.27, "mean_states_per_eV_per_atom_in_ranges_from_the_fermi_level": {"−1.5 to 0 eV": 0.94, "−0.3 to 0 eV": 0.38, "0 to 0.3 eV": 0.28, "0 to 1.5 eV": 0.067}, "shares_at_the_fermi_level_percent": {"O 2p": 44, "Cm 5f": 41, "Pd 4d": 9, "Ba 5d": 1, "Cm 6d": 1, "the rest": 5}, "states_at_the_fermi_level_per_eV_per_atom_of_its_element": {"Ba 5d": 0.009, "Pd 4d": 0.25, "Cm 6d": 0.014, "Cm 5f": 1.11, "O 2p": 0.2}}, "ground_state": {"method": "r²SCAN", "program": "our DFT code", "energy_above_hull_meV_per_atom": 9, "magnetic_order": "ferromagnetic"}, "notes_on_the_results": {"notes": ["Within 1.5 eV of the Fermi level the density of states, per eV and atom and averaged over about 0.1 eV, is highest (1.27) at −1.00 eV. It stays above half of that from −2.98 to −0.28 eV, which reaches beyond those 1.5 eV. Unaveraged, it is under 0.002, as in a gap or a very light band, from about +0.47 to +1.52 eV."]}, "run_times": {"this_property": ["Our DFT code, r²SCAN single point with density of states, 2 runs (10 atoms, 8×8×8 k-mesh, 14×14×14 k-mesh for the density of states, spin-polarised): 26 to 28 s each on 16 vCPUs (Intel Xeon).", "Of these, the runs added for the analysis of the shells (methods run: r²SCAN) used 6.9 vCPU-minutes.", "Of these, the runs added for the analysis of the Fermi level (methods run: r²SCAN) used 7.5 vCPU-minutes.", "A calculation may also rest on runs that weren't added for it."]}}